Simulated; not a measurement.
{"property": "segregation of a dopant, solute or vacancy to a planar fault", "host": "ZnSe", "host_structure": "zinc-blende", "fault": "coherent twin boundary on (1 1 1)", "guest": "Na on a site of Zn, at a charge of −1", "series": ["Guests on sites of Zn at the coherent twin boundary on (1 1 1) in zinc-blende ZnSe"], "definition": "A segregation energy is that of the cell with the guest at a site, less that with it at the reference, 7.8 Å from the fault's middle. A negative one means that the fault binds the guest. The twin is a rotated one, which keeps the crystal's polarity. The cell has a uniform background of opposite charge, and no free carriers. The record is for this charge alone, which needn't be the stable one. The fault is polar: in r²SCAN an electron's potential energy steps by +0.006 eV across it, as the height rises towards the cation face. So a negative guest lies 0.006 eV higher anywhere above the fault, until free carriers screen the step. Its energies are shifted to count from the crystal on the other side, with the repeated cell's own field taken out. Every method takes r²SCAN's step, so they agree more than they otherwise would.", "method": "r²SCAN, with plane waves and PAW, in a fixed periodic cell of 240 sites, in which the faults lie 16 Å apart and the guest 13.9 Å from its images. The learned potential PET-MAD, which knows no charge, relaxed 20 starts, with the guest or its neighbours pushed off each site. r²SCAN relaxed every atom, from each ideal site, shaken and without symmetry. The plane waves faded out smoothly about a cutoff of 450 eV, with Gaussian smearing of 0.01 eV, and energies are taken to zero width. The k-mesh was 2×2×1, shifted off Γ. The DFT code's search for lower electronic states ran on each final structure, and included magnetic ones. HSE06 and PBEsol repeated the main sites as single points on r²SCAN's structures, at 300 and 300 eV. The structures were scaled by 0.994 for PBEsol, which brings the pure host to that functional's own volume. There is no spin–orbit coupling, and no vibration or temperature. Neighbours are listed out to 2.99 Å, or to 1.22 times the nearest one's distance if that is more.", "known_errors": "No segregation energy has been checked against a measurement. Wider or longer cells moved ten guests' energies by 0.003 eV (3%) on average, and at most by 0.019. A search with about three times the starts, and harder shakes, changed one of 32 cases drawn at random by over 0.01 eV: an interstitial H, by 0.08. None of those guests had a lone pair.", "segregation_energy_on_the_site_nearest_the_fault's_middle_eV": {"r2SCAN": -0.022, "HSE06": -0.019, "PBEsol": -0.024}, "agreement": "The methods agree on the sign. They span 0.005, or 23% of their mean size.", "sites": [{"height_ang": -1.23, "segregation_energy_eV": {"r2SCAN": -0.022, "HSE06": -0.019, "PBEsol": -0.024}, "r2SCAN": {"without_the_guest": {"stacking": "hexagonal", "neighbours_ang": "4 Se at 2.456", "bader_charge_e": 0.84}, "neighbours_ang": "4 Se at 2.667", "move_off_the_site_ang": 0.04, "bader_charge_e": 0.82, "gap_on_a_mesh_that_misses_the_band_edges_eV": 2.28}}, {"height_ang": 2.05, "segregation_energy_eV": {"r2SCAN": -0.021, "HSE06": -0.017, "PBEsol": -0.02}, "r2SCAN": {"without_the_guest": {"stacking": "cubic", "neighbours_ang": "4 Se at 2.454", "bader_charge_e": 0.84}, "neighbours_ang": "3 Se at 2.670, 1 Se at 2.679", "move_off_the_site_ang": 0.02, "bader_charge_e": 0.82, "gap_on_a_mesh_that_misses_the_band_edges_eV": 2.27}}, {"height_ang": -4.51, "segregation_energy_eV": {"r2SCAN": 0.001}, "r2SCAN": {"without_the_guest": {"stacking": "cubic", "neighbours_ang": "4 Se at 2.454", "bader_charge_e": 0.84}, "neighbours_ang": "4 Se at 2.663", "move_off_the_site_ang": 0.02, "bader_charge_e": 0.82, "gap_on_a_mesh_that_misses_the_band_edges_eV": 2.28}}, {"height_ang": 5.32, "segregation_energy_eV": {"r2SCAN": 0.006}, "r2SCAN": {"without_the_guest": {"stacking": "cubic", "neighbours_ang": "4 Se at 2.454", "bader_charge_e": 0.84}, "neighbours_ang": "4 Se at 2.664", "move_off_the_site_ang": 0.03, "bader_charge_e": 0.82, "gap_on_a_mesh_that_misses_the_band_edges_eV": 2.28}}, {"height_ang": -7.78, "role": "the reference", "stands_at_eV": 0.0, "r2SCAN": {"without_the_guest": {"stacking": "cubic", "neighbours_ang": "4 Se at 2.454", "bader_charge_e": 0.84}, "neighbours_ang": "4 Se at 2.664", "move_off_the_site_ang": 0.03, "bader_charge_e": 0.82, "gap_on_a_mesh_that_misses_the_band_edges_eV": 2.28}}], "clean_fault_r2SCAN": {"energy_mJ_per_m2": 9.2, "expansion_along_the_normal_ang": 0.012, "volume_for_each_site_ang3": 22.76}, "perfect_crystal_r2SCAN": {"space_group": "F-43m (216)", "unstrained_cell_to_which_the_indices_refer": {"a_ang": 5.667, "b_ang": 5.667, "c_ang": 5.667, "alpha": 90.0, "beta": 90.0, "gamma": 90.0}, "bulk_modulus_at_fixed_shape_and_sites_GPa": 65, "unstrained_gap_eV": 1.88}, "structures_r2SCAN": {"about": "The atoms are those nearest the guest, in Å from it, with z along the fault's normal.", "cell_ang": [[12.021, -6.94, 0.0], [0.0, 13.88, 0.0], [0.0, 0.0, 32.739]], "at_a_height_of_-1.23_ang": ["Na 0.000 0.000 0.000", "Se 0.000 0.000 2.666", "Se 2.162 1.248 -0.938", "Se 0.000 -2.497 -0.938", "Se -2.163 1.248 -0.938", "Zn 2.005 1.157 3.291", "Zn 0.000 -2.315 3.291", "Zn -2.005 1.158 3.291", "Zn 2.049 3.476 -0.063", "Zn 4.035 0.036 -0.063", "Zn -1.986 -3.513 -0.063", "Zn 1.986 -3.513 -0.063", "Zn -4.036 0.037 -0.064", "Zn -2.050 3.476 -0.063", "Zn 2.044 1.180 -3.329", "Zn -0.001 -2.361 -3.329", "Zn -2.045 1.180 -3.329"], "at_the_reference": ["Na 0.000 0.000 0.000", "Se 0.000 0.000 2.664", "Se 2.165 1.249 -0.921", "Se 0.000 -2.500 -0.921", "Se -2.165 1.249 -0.921", "Zn -2.002 -1.157 3.292", "Zn 2.003 -1.157 3.292", "Zn 0.000 2.312 3.293", "Zn 2.044 3.478 -0.052", "Zn 4.035 0.031 -0.052", "Zn -1.990 -3.510 -0.052", "Zn -4.035 0.031 -0.052", "Zn -2.044 3.478 -0.052", "Zn 1.990 -3.510 -0.052", "Zn 2.045 1.180 -3.312", "Zn 0.000 -2.362 -3.312", "Zn -2.045 1.180 -3.312"]}, "run_times": ["r²SCAN relaxation of the perfect crystal, in the DFT code (2 atoms): 9 s on 8 vCPUs (AMD EPYC).", "r²SCAN relaxation of a fault, with single points of it and of the perfect crystal, in the DFT code, 2 runs (20 to 44 atoms): 309 to 900 s each on 16 vCPUs (Intel Xeon).", "a search of a guest's sites and forms on the learned potential PET-MAD (240 atoms): 111 s on 16 vCPUs (AMD EPYC).", "r²SCAN runs of the wide cell without a guest, in the DFT code, 2 runs (240 atoms): 56 to 770 s each on 16 vCPUs (AMD EPYC, Intel Xeon).", "r²SCAN relaxation and single point of a guest at one site, in the DFT code, 5 runs (240 atoms): 1,173 to 3,539 s each on 16 vCPUs (AMD EPYC, Intel Xeon).", "HSE06 single points on r²SCAN's structures, in the DFT code (240 atoms): 102 s on one H100.", "PBEsol search for the perfect crystal's volume, in the DFT code (2 atoms): 4 s on 8 vCPUs (AMD EPYC).", "PBEsol single points on r²SCAN's structures, in the DFT code, 3 runs (240 atoms): 388 to 724 s each on 16 vCPUs (AMD EPYC 9755, Intel Xeon 6975P-C)."]}